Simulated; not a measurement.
{"formula": "SrS2O7", "space_group": "P-1", "property": "orbital make-up of the electronic states", "method": {"name": "r²SCAN, with Löwdin's projections of the states", "program": "our DFT code", "known_error": "In our tests on 61 crystals, our DFT code and VASP agreed within 0.05 eV on a centre and 1 point on a share nine times in ten, but another choice of orbitals often changes a share by 10 to 60% of itself, and typically moves a centre by 0.1 eV, or by 0.3 for an early metal's d and 0.7 for a metal's p."}, "notes": ["Our DFT code projects the states on free atoms' orbitals, made orthogonal by Löwdin's method, and our own script averages over energy, so counts and shares are approximate.", "A shell's centre is the mean energy of the middle 80% of its filled states, over all its element's atoms, and its marks are the means around their 10% and 90% points. Its count includes its share of the bonds, so a formally empty shell has one too.", "Energies are from the valence-band top, and states are counted down to −12 eV. A shell may have gaps between its marks, so its centre is a mean and needn't be a level. Weight in a distant band can pull a mark far out, and the centre too.", "The shares of the highest filled and the lowest empty state are means over any states that are degenerate with them. Those within 0.3 eV can differ, since a flatter band nearby can outweigh that state.", "The empty d shell of Sr is projected on for the shares, and not for the counts.", "The d shell of Sr is wide enough to take in part of the neighbours' states, so its weight in the filled states can be too high.", "The remaining notes are on the crystal's structure and ground state.", "The gap in r²SCAN is typically 20 to 30% too narrow, by our tests."], "caution": "Some of these results are doubtful; see the notes after them.", "structure": {"cell": {"a": 5.542, "b": 7.751, "c": 9.45, "alpha": 93.94, "beta": 97.18, "gamma": 109.27}, "sites": [["Sr", "1a", 0, 0, 0], ["Sr", "1h", 0.5, 0.5, 0.5], ["S", "2i", 0.0018, 0.6485, 0.2661], ["S", "2i", 0.3262, 0.7289, 0.8148], ["O", "2i", 0.0764, 0.7949, 0.1769], ["O", "2i", 0.1439, 0.3187, 0.6245], ["O", "2i", 0.122, 0.8065, 0.8165], ["O", "2i", 0.2072, 0.5814, 0.3176], ["O", "2i", 0.2034, 0.5169, 0.8519], ["O", "2i", 0.407, 0.7169, 0.6756], ["O", "2i", 0.4637, 0.1958, 0.0665]], "relaxed_in": "r²SCAN", "starting_structure": "a guess, made by putting other elements into another crystal's structure, and relaxing or resizing it with learned potentials"}, "values": {"filled_shells": {"S 3p": {"electrons_per_atom": 1.3, "centre_eV": -6.04, "lower_mark_eV": -10.4, "upper_mark_eV": -3.2}, "O 2p": {"electrons_per_atom": 4.9, "centre_eV": -2.63, "lower_mark_eV": -6.5, "upper_mark_eV": -0.3}}, "shares_within_0.3_eV_of_the_valence_band_top_percent": {"O 2p": 98, "Sr 4d": 1, "the rest": 1}, "shares_within_0.3_eV_of_the_conduction_band_bottom_percent": {"O 2p": 8, "Sr 4d": 6, "S 3p": 3, "the rest": 83}, "shares_of_the_highest_filled_state_percent": {"O 2p": 99, "the rest": 1}, "shares_of_the_lowest_empty_state_percent": {"O 2p": 7, "Sr 4d": 5, "S 3p": 2, "the rest": 87}}, "ground_state": {"method": "r²SCAN", "program": "our DFT code", "energy_above_hull_meV_per_atom": 16, "magnetic_order": "none"}, "notes_on_the_results": {"notes": ["What a shell has below the lowest energy that is counted, as in the 2s bands of N, O and F, is left out, so its count can be short. That limit may run through a band here, so the marks and centres of S 3p may depend on it.", "The rest of the states lies in shells that aren't named, such as most elements' outer s, or in no orbital, as between the atoms. At the conduction-band bottom it is so large that the named shells are a poor description. Most metals' empty p shells aren't projected on, so their neighbours' counts and shares take in part of that weight."]}, "run_times": {"this_property": ["Our DFT code, r²SCAN single point with density of states, 2 runs (20 atoms, 60 k-points, 528-point k-mesh for the density of states): 44 to 55 s each on 16 vCPUs (AMD EPYC).", "Of these, the runs added for the analysis of the shells (methods run: r²SCAN) used 15 vCPU-minutes.", "Of these, the runs added for the analysis of the band edges (methods run: r²SCAN) used 12 vCPU-minutes.", "A calculation may also rest on runs that weren't added for it."]}}